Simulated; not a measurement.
{"formula": "Ca2LaBiO6", "space_group": "P2_1/c", "property": "phonon spectrum", "method": {"name": "harmonic phonons by finite displacements in r²SCAN", "program": "Our DFT code for the forces and phonopy 4.13 for the interpolation, with our own scripts for the force constants and sums", "known_error": "In our tests of r²SCAN, 11 of 136 crystals with a measured structure had an imaginary mode, and in 7 crystals whose lowest mode was at 20i to 73i cm⁻¹, VASP's lay within 9 cm⁻¹ of it."}, "notes": ["The force constants are from frozen waves at 8 distinct wavevectors, on a superlattice that is at least 11 Å across.", "The LO–TO splitting is from Born charges and ε∞ found by perturbation theory in our DFT code with r²SCAN.", "The optical frequencies at Γ are without the shift of the longitudinal modes.", "The zone's boundary is listed only where a wave doubles the cell.", "The dispersion's lines are in the reciprocal axes of the conventional cell, and run from Γ up to the wave that doubles the primitive cell. A point with * is interpolated, which is least sure for the lowest branches, and can make a real mode imaginary. At ζ = 0 the longitudinal modes have their shift for that direction.", "A negative frequency is an imaginary one.", "Wavevectors q are in the reciprocal axes of the conventional cell.", "The vibrations are calculated without spin–orbit coupling, which can shift them with such heavy atoms.", "The remaining notes are on the crystal's structure and ground state.", "The gap in r²SCAN is typically 20 to 30% too narrow, by our tests."], "caution": "Some of these results are doubtful; see the notes after them.", "structure": {"cell": {"a": 5.772, "b": 6.085, "c": 10.249, "beta": 124.9}, "sites": [["Ca", "4e", 0.2434, 0.0477, 0.7332], ["La", "2a", 0, 0, 0], ["Bi", "2d", 0.5, 0, 0.5], ["O", "4e", 0.1407, 0.0856, 0.2713], ["O", "4e", 0.2406, 0.6715, 0.0457], ["O", "4e", 0.4194, 0.2157, 0.09]], "relaxed_in": "r²SCAN", "starting_structure": "a guess, made by putting other elements into a known structure and scaling its cell"}, "values": {"has_imaginary_modes": true, "most_imaginary_frequency_cm-1": -69, "most_imaginary_at": "q = (1/2, 0, 0)", "highest_frequency_cm-1": 643, "optical_frequencies_at_gamma_cm-1": [-30, 55, 75, 89, 92, 103, 115, 128, 129, 131, 141, 154, 159, 163, 178, 180, 182, 183, 188, 206, 209, 224, 227, 245, 248, 252, 253, 265, 266, 271, 277, 287, 306, 309, 323, 342, 352, 352, 359, 369, 391, 392, 392, 415, 422, 449, 474, 475, 477, 478, 479, 480, 536, 536, 581, 622, 627], "highest_longitudinal_frequency_at_gamma_cm-1": 637, "frequencies_at_zone_boundary_cm-1": {"q = (1/2, 0, 0)": [-69, -24, 69, 84, 89, 91, 91, 101, 104, 105, 107, 119, 127, 134, 144, 145, 152, 160, 179, 188, 204, 206, 213, 213, 214, 224, 233, 236, 249, 260, 269, 271, 271, 287, 288, 321, 335, 346, 348, 348, 357, 358, 360, 360, 406, 410, 412, 434, 435, 465, 470, 471, 489, 495, 505, 513, 613, 620, 622, 624], "q = (1/2, 0, 1/2)": [28, 28, 55, 55, 70, 70, 86, 86, 112, 112, 114, 114, 135, 135, 150, 150, 161, 161, 186, 186, 195, 195, 206, 206, 228, 228, 240, 240, 258, 258, 262, 262, 284, 284, 292, 292, 336, 336, 351, 351, 358, 358, 361, 361, 410, 410, 419, 419, 462, 462, 479, 479, 484, 484, 504, 504, 612, 612, 630, 630], "q = (0, 1/2, 1/2)": [41, 41, 71, 71, 79, 79, 89, 89, 110, 110, 120, 120, 142, 142, 150, 150, 162, 162, 175, 175, 198, 198, 212, 212, 237, 237, 244, 244, 246, 246, 256, 256, 283, 283, 299, 299, 343, 343, 345, 345, 356, 356, 375, 375, 405, 405, 418, 418, 453, 453, 468, 468, 484, 484, 524, 524, 613, 613, 627, 627], "q = (1/2, 1/2, 1/2)": [41, 41, 64, 64, 82, 82, 90, 90, 97, 97, 111, 111, 149, 149, 150, 150, 172, 172, 173, 173, 179, 179, 205, 205, 214, 214, 222, 222, 257, 257, 278, 278, 288, 288, 315, 315, 336, 336, 342, 342, 360, 360, 364, 364, 400, 400, 418, 418, 474, 474, 482, 482, 490, 490, 528, 528, 583, 583, 642, 642], "q = (0, 1/2, 0)": [46, 46, 59, 59, 83, 83, 108, 108, 114, 114, 116, 116, 124, 124, 138, 138, 169, 169, 180, 180, 188, 188, 219, 219, 233, 233, 241, 241, 250, 250, 259, 259, 284, 284, 296, 296, 334, 334, 350, 350, 358, 358, 378, 378, 394, 394, 420, 420, 464, 464, 473, 473, 484, 484, 519, 519, 609, 609, 634, 634], "q = (0, 0, 1/2)": [48, 48, 56, 56, 69, 69, 91, 91, 103, 103, 136, 136, 137, 137, 146, 146, 169, 169, 182, 182, 192, 192, 215, 215, 228, 228, 240, 240, 260, 260, 268, 268, 272, 272, 297, 297, 320, 320, 352, 352, 367, 367, 385, 385, 410, 410, 419, 419, 453, 453, 473, 473, 484, 484, 535, 535, 586, 586, 624, 624], "q = (1/2, 1/2, 0)": [52, 52, 75, 75, 81, 81, 93, 93, 108, 108, 114, 114, 126, 126, 141, 141, 164, 164, 178, 178, 183, 183, 200, 200, 224, 224, 237, 237, 250, 250, 282, 282, 295, 295, 307, 307, 330, 330, 344, 344, 358, 358, 365, 365, 396, 396, 427, 427, 468, 468, 478, 478, 494, 494, 527, 527, 584, 584, 640, 640]}, "dispersion_cm-1": {"(ζ, 0, 0)": {"ζ = 0": [0, 0, 0, 52, 55, 75, 89, 92, 111, 126, 128, 131, 140, 141, 154, 159, 163, 180, 182, 183, 188, 198, 206, 209, 226, 227, 247, 248, 252, 253, 265, 266, 271, 277, 287, 309, 316, 337, 352, 352, 359, 369, 379, 391, 392, 415, 422, 425, 449, 474, 475, 477, 478, 479, 504, 536, 581, 620, 622, 627], "ζ = 1/4*": [-13, 39, 48, 58, 69, 80, 90, 98, 104, 106, 119, 121, 127, 140, 145, 153, 161, 166, 179, 188, 195, 204, 213, 214, 219, 227, 243, 244, 249, 258, 265, 270, 270, 289, 297, 297, 316, 340, 351, 354, 357, 358, 375, 378, 396, 414, 421, 426, 456, 457, 467, 478, 488, 488, 503, 519, 602, 615, 625, 626], "ζ = 1/2": [-69, -24, 69, 84, 89, 91, 91, 101, 104, 105, 107, 119, 127, 134, 144, 145, 152, 160, 179, 188, 204, 206, 213, 213, 214, 224, 233, 236, 249, 260, 269, 271, 271, 287, 288, 321, 335, 346, 348, 348, 357, 358, 360, 360, 406, 410, 412, 434, 435, 465, 470, 471, 489, 495, 505, 513, 613, 620, 622, 624]}, "(0, ζ, 0)": {"ζ = 0": [-30, 0, 0, 0, 68, 75, 89, 94, 103, 115, 128, 129, 134, 141, 155, 160, 163, 178, 182, 183, 188, 189, 206, 209, 224, 233, 245, 248, 252, 253, 265, 271, 277, 286, 287, 306, 323, 337, 342, 352, 352, 369, 391, 392, 392, 395, 421, 422, 449, 475, 477, 478, 478, 480, 517, 536, 581, 622, 627, 637], "ζ = 1/4*": [35, 38, 59, 64, 68, 82, 85, 89, 105, 114, 121, 121, 132, 132, 153, 154, 162, 171, 172, 178, 191, 205, 206, 206, 231, 231, 243, 245, 252, 258, 264, 266, 276, 285, 297, 298, 326, 340, 345, 348, 354, 363, 382, 386, 393, 401, 413, 423, 460, 468, 470, 478, 480, 489, 519, 521, 593, 618, 630, 638], "ζ = 1/2": [46, 46, 59, 59, 83, 83, 108, 108, 114, 114, 116, 116, 124, 124, 138, 138, 169, 169, 180, 180, 188, 188, 219, 219, 233, 233, 241, 241, 250, 250, 259, 259, 284, 284, 296, 296, 334, 334, 350, 350, 358, 358, 378, 378, 394, 394, 420, 420, 464, 464, 473, 473, 484, 484, 519, 519, 609, 609, 634, 634]}, "(0, 0, ζ)": {"ζ = 0": [0, 0, 0, 55, 70, 75, 89, 92, 110, 116, 128, 131, 141, 153, 154, 159, 173, 180, 182, 183, 188, 191, 206, 209, 227, 231, 245, 248, 252, 253, 265, 266, 276, 277, 287, 307, 309, 339, 352, 352, 359, 369, 385, 391, 392, 413, 415, 422, 449, 474, 475, 477, 478, 479, 535, 536, 581, 588, 622, 627], "ζ = 1/4*": [27, 29, 53, 54, 63, 71, 85, 94, 104, 123, 123, 138, 140, 144, 148, 156, 164, 174, 182, 184, 190, 196, 202, 223, 228, 229, 234, 247, 255, 258, 265, 269, 272, 281, 283, 306, 312, 331, 350, 357, 363, 364, 385, 389, 399, 415, 416, 420, 449, 465, 473, 475, 481, 484, 535, 535, 583, 588, 622, 627], "ζ = 1/2": [48, 48, 56, 56, 69, 69, 91, 91, 103, 103, 136, 136, 137, 137, 146, 146, 169, 169, 182, 182, 192, 192, 215, 215, 228, 228, 240, 240, 260, 260, 268, 268, 272, 272, 297, 297, 320, 320, 352, 352, 367, 367, 385, 385, 410, 410, 419, 419, 453, 453, 473, 473, 484, 484, 535, 535, 586, 586, 624, 624]}}, "density_of_states": {"bin_width_cm-1": 40, "percent_of_modes": [1, 7, 10, 9, 9, 9, 9, 6, 8, 6, 6, 6, 5, 2, 2, 4, 1], "percent_imaginary": 0.5}, "mean_frequency_cm-1": null, "zero_point_energy_meV_per_atom": null, "vibrational_entropy_J_per_K_mol_atoms": null, "isochoric_heat_capacity_J_per_K_mol_atoms": null}, "ground_state": {"method": "r²SCAN", "program": "our DFT code", "energy_above_hull_meV_per_atom": 53, "magnetic_order": "none"}, "notes_on_the_results": {"notes": ["There are imaginary modes at 2 of the 8 wavevectors that were calculated. The lowest calculated mode is 69i cm⁻¹ at q = (1/2, 0, 0). It has 57% of its kinetic energy on O, 25% on La and 19% on Ca. O moves furthest. So the crystal would distort at 0 K, unless zero-point motion prevents it. Heat can make such a structure stable, which harmonic phonons can't show.", "The sums over the modes don't count as values, since they need every mode to be real. With every imaginary mode, which is 0.5% of all, taken as a real one of the same size, the sums over the zone give a mean frequency of 284 cm⁻¹, a zero-point energy of 52.7 meV per atom, and at 298 K an entropy of 24.5 and a heat capacity of 20.8 J/(K·mol of atoms). The lowest gap in the spectrum runs from 536 to 581 cm⁻¹.", "The remaining notes are on the crystal's structure and ground state.", "The crystal lies 53 meV per atom above another structure of this formula, one from our own calculations in space group P2_1."]}, "run_times": {"this_property": ["Our DFT code, r²SCAN single point (20 atoms, 64 k-points): 33 s on 4 vCPUs (Intel Xeon).", "Our DFT code, r²SCAN single point, 144 runs: from 5 s (20 atoms, 64 k-points) to 57 s (40 atoms, 32 k-points) on 16 vCPUs, summing to 65 min.", "Our DFT code, r²SCAN DFPT permittivity and Born charges with their ground state (20 atoms, 60 k-points, further k-points of its own for the field's response): 33 s on 16 vCPUs (Intel Xeon).", "phonopy, phonon spectrum and thermal properties from given force constants (20 atoms): 6 s on 4 vCPUs (AMD EPYC).", "phonopy, phonon density of states from given force constants (20 atoms): 3 s on 4 vCPUs (AMD EPYC).", "phonopy, phonon dispersion from given force constants (20 atoms): 2 s on 4 vCPUs (AMD EPYC).", "Together these used 17 vCPU-hours."]}}